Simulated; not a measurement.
{"formula": "Ca2AgSi3", "space_group": "Fddd", "property": "orbital make-up of the electronic states", "method": {"name": "r²SCAN, with Löwdin's projections of the states", "program": "our DFT code", "known_error": "In our tests on 61 crystals, our DFT code and VASP agreed within 0.05 eV on a centre and 1 point on a share nine times in ten, but another choice of orbitals often changes a share by 10 to 60% of itself, and typically moves a centre by 0.1 eV, or by 0.3 for an early metal's d and 0.7 for a metal's p."}, "notes": ["Our DFT code projects the states on free atoms' orbitals, made orthogonal by Löwdin's method, and our own script averages over energy, so counts and shares are approximate.", "A shell's centre is the mean energy of the middle 80% of its filled states, over all its element's atoms, and its marks are the means around their 10% and 90% points. Its count includes its share of the bonds, so a formally empty shell has one too.", "Energies are from the Fermi level, and states are counted down to −12 eV, or −17 for Si 3p. A shell may have gaps between its marks, so its centre is a mean and needn't be a level. Weight in a distant band can pull a mark far out, and the centre too.", "Densities of states are of both spins, and are converged to about 5%, except beside narrow peaks and in dips. Those at the Fermi level are averaged over about 0.1 eV, so beside a steep edge they take in its tail.", "The rest of the states lies in shells that aren't named, such as most elements' outer s, or in no orbital, as between the atoms. Most metals' empty p shells aren't projected on, so their neighbours' counts and shares take in part of that weight.", "The empty d shell of Ca is projected on for the shares, and not for the counts.", "The d shell of Ca is wide enough to take in part of the neighbours' states, so its weight at the Fermi level can be too high."], "values": {"filled_shells": {"Ag 4d": {"electrons_per_atom": 9.8, "centre_eV": -5.83, "lower_mark_eV": -6.7, "upper_mark_eV": -4.8}, "Si 3p": {"electrons_per_atom": 3.5, "centre_eV": -3.14, "lower_mark_eV": -7.2, "upper_mark_eV": -0.8}}, "states_at_the_fermi_level_per_eV_per_atom": 0.17, "mean_states_per_eV_per_atom_in_ranges_from_the_fermi_level": {"−1.5 to 0 eV": 0.33, "−0.3 to 0 eV": 0.21, "0 to 0.3 eV": 0.15, "0 to 1.5 eV": 0.3}, "shares_at_the_fermi_level_percent": {"Si 3p": 47, "Ca 3d": 38, "Ag 4d": 2, "the rest": 13}, "states_at_the_fermi_level_per_eV_per_atom_of_its_element": {"Ca 3d": 0.19, "Ag 4d": 0.02, "Si 3p": 0.16}}, "structure": {"origin_choice": 2, "cell": {"a": 8.289, "b": 14.36, "c": 17.317}, "sites": [["Ca", "16g", 0.125, 0.125, 0.0006], ["Ca", "16g", 0.125, 0.125, 0.5008], ["Ag", "16f", 0.125, 0.2918, 0.125], ["Si", "16f", 0.125, 0.4625, 0.125], ["Si", "32h", 0.1179, 0.2937, 0.8761]], "relaxed_in": "r²SCAN", "starting_structure": "a guess, made by putting other elements into another crystal's structure, and relaxing or resizing it with learned potentials"}, "ground_state": {"method": "r²SCAN", "program": "our DFT code", "energy_above_hull_meV_per_atom": 0, "magnetic_order": "none"}, "notes_on_the_results": {"notes": ["Within 1.5 eV of the Fermi level the density of states, per eV and atom and averaged over about 0.1 eV, is highest (0.48) at −0.85 eV. It stays above half of that from −1.48 to −0.48 eV. Within 1.5 eV of the Fermi level it is lowest (0.14) at +0.15 eV."]}, "run_times": {"this_property": ["Our DFT code, r²SCAN single point with density of states, 2 runs (24 atoms, 6×6×6 k-mesh, 10×10×10 k-mesh for the density of states): 71 s to 3.0 min each on 16 vCPUs.", "Of these, the runs added for the analysis of the shells (methods run: r²SCAN) used 48 vCPU-minutes.", "Of these, the runs added for the analysis of the Fermi level (methods run: r²SCAN) used 19 vCPU-minutes.", "A calculation may also rest on runs that weren't added for it."]}}